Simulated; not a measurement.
{"formula": "Sc2Pd8As", "space_group": "P4/mmm", "property": "orbital make-up of the electronic states", "method": {"name": "r²SCAN, with Löwdin's projections of the states", "program": "our DFT code", "known_error": "In our tests on 61 crystals, our DFT code and VASP agreed within 0.05 eV on a centre and 1 point on a share nine times in ten, but another choice of orbitals often changes a share by 10 to 60% of itself, and typically moves a centre by 0.1 eV, or by 0.3 for an early metal's d and 0.7 for a metal's p."}, "notes": ["Our DFT code projects the states on free atoms' orbitals, made orthogonal by Löwdin's method, and our own script averages over energy, so counts and shares are approximate.", "A shell's centre is the mean energy of the middle 80% of its filled states, over all its element's atoms, and its marks are the means around their 10% and 90% points. Its count includes its share of the bonds, so a formally empty shell has one too.", "Energies are from the Fermi level, and states are counted down to −12 eV, or −17 for Sc 3d, As 4s and As 4p. A shell may have gaps between its marks, so its centre is a mean and needn't be a level. Weight in a distant band can pull a mark far out, and the centre too.", "Densities of states are of both spins, and are converged to about 5%, except beside narrow peaks and in dips. Those at the Fermi level are averaged over about 0.1 eV, so beside a steep edge they take in its tail.", "The rest of the states lies in shells that aren't named, such as most elements' outer s, or in no orbital, as between the atoms. Most metals' empty p shells aren't projected on, so their neighbours' counts and shares take in part of that weight.", "The d shell of Sc is wide enough to take in part of the neighbours' states, so its weight in the filled states and at the Fermi level can be too high."], "structure": {"cell": {"a": 3.999, "c": 10.913}, "sites": [["Sc", "2g", 0, 0, 0.3229], ["Pd", "2e", 0, 0.5, 0.5], ["Pd", "2h", 0.5, 0.5, 0.3201], ["Pd", "4i", 0, 0.5, 0.1376], ["As", "1c", 0.5, 0.5, 0]], "relaxed_in": "r²SCAN", "starting_structure": "a guess, made by putting other elements into another crystal's structure, and relaxing or resizing it with learned potentials"}, "values": {"filled_shells": {"Sc 3d": {"electrons_per_atom": 1.7, "centre_eV": -2.75, "lower_mark_eV": -4.7, "upper_mark_eV": -0.6}, "Pd 4d": {"electrons_per_atom": 9.3, "centre_eV": -3.11, "lower_mark_eV": -4.8, "upper_mark_eV": -1.4}, "As 4s": {"electrons_per_atom": 1.6, "centre_eV": -12.37, "lower_mark_eV": -13.1, "upper_mark_eV": -4.8}, "As 4p": {"electrons_per_atom": 3.5, "centre_eV": -5.05, "lower_mark_eV": -6.6, "upper_mark_eV": -1.3}}, "states_at_the_fermi_level_per_eV_per_atom": 0.21, "mean_states_per_eV_per_atom_in_ranges_from_the_fermi_level": {"−1.5 to 0 eV": 0.65, "−0.3 to 0 eV": 0.2, "0 to 0.3 eV": 0.23, "0 to 1.5 eV": 0.26}, "shares_at_the_fermi_level_percent": {"Pd 4d": 35, "As 4p": 17, "Sc 3d": 14, "the rest": 34}, "states_at_the_fermi_level_per_eV_per_atom_of_its_element": {"Sc 3d": 0.16, "Pd 4d": 0.1, "As 4s": 0.011, "As 4p": 0.39}}, "ground_state": {"method": "r²SCAN", "program": "our DFT code", "energy_above_hull_meV_per_atom": 0, "magnetic_order": "none"}, "notes_on_the_results": {"notes": ["Within 1.5 eV of the Fermi level the density of states, per eV and atom and averaged over about 0.1 eV, is highest (1.17) at the lower end of that range. Within 1.5 eV of the Fermi level it is lowest (0.17) at +1.00 eV."]}, "run_times": {"this_property": ["Our DFT code, r²SCAN single point with density of states (11 atoms, 324 k-points, 1,734-point k-mesh for the density of states): 19 s on 16 vCPUs (AMD EPYC)."]}}